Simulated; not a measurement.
{"series": "Al clusters on Co(0001)", "what_changes": "the number of atoms", "about": "These values are gathered from the members' own records, and the series may have further members that aren't given here. A pair of members is compared in the methods that have both. The methods disagree on it if two put it in opposite orders, each by more than any stated margin, and it's otherwise too close to tell if one is within that margin. Signs are counted likewise. A percentage is null where the mean size is within the margin. Agreement between methods doesn't show that they're right.", "quantities": [{"quantity": "binding of the last atom, against a lone adatom, in eV", "methods_and_checks": ["Slab DFT in our DFT code, on the lowest flat and heaped clusters that a search with learned potentials and DFT found. Each semilocal method relaxed those, and any hybrid's or VASP's values are single points. A positive binding is a gain. One that breaks or much stretches a bond of the slab counts as reacted, and is used only where no other was found, or where most clusters react. A cluster is heaped if an atom sits on top of others, or stands over 1.2 Å above one and clearly further from the slab, so an upright one counts. Any other is called flat, and can be tilted, puckered or even three-dimensional. Either may be a saddle. This method missed our own marks against measurements. In r²SCAN+rVV10, dimers' binding on metals had a median error of 47% (0.09 eV; always guessing the measured median gives 34%), too strong in 6 of 14, with the right sign in 10 of 11 changes over 0.1 eV. Lone atoms' binding, nearly all on metals, had a median error of 26% (0.53 eV; always guessing the measured median gives 15%), too strong in 21 of 26, with the right sign in 48 of 62 changes over 0.1 eV. Whether the flat cluster of six is the lower gave the observed wetting in 50 of 59 pairs, and wrongly said 'wets' in 9 and 'does not wet' in 0, while guessing that metals alone are wetted gets 50. No nitride, silica or passivated face was among these. The search can miss a form's lowest cluster, and the slab, its mesh or a sheet's cell can be too small. A search of twice the effort from another seed, on 25 random pairs whose surface mostly stays intact, ended over 0.1 eV lower for 8 of 129 structures and as much higher for 1 (by at most 1.2 eV, or 11% of that one's binding against free atoms). It found 6 forms that the first hadn't, and missed 3. With a denser mesh (and a metal one layer thicker) or a wider sheet, the binding per atom of 12 clusters of four against free atoms moved by at most 0.09 eV (2%). Heaped less flat moved by at most 0.11 eV (10% of its mean size), but for one case whose new search missed the lowest heap, by 2.0 eV."], "members": [{"member": "2 atoms", "RPBE": 0.28, "r²SCAN+rVV10": 0.03}, {"member": "3 atoms", "RPBE": 0.67, "r²SCAN+rVV10": 0.52}, {"member": "4 atoms", "note": "Its own record lists doubts.", "RPBE": 0.35, "r²SCAN+rVV10": 0.14}, {"member": "5 atoms", "note": "Its own record lists doubts.", "RPBE": 0.6, "r²SCAN+rVV10": 0.47}, {"member": "6 atoms", "note": "Its own record lists doubts.", "RPBE": 0.71, "r²SCAN+rVV10": 0.49}], "agreement": {"margin": 0.05, "r²SCAN+rVV10 against RPBE": {"on_each_member's_sign": {"agree": 4, "disagree": 0, "too_close_to_tell": 1}, "on_each_pair's_order": {"agree": 7, "disagree": 0, "too_close_to_tell": 3}, "mean_difference": -0.192, "mean_absolute_difference_as_percent_of_the_mean_size": 36.8, "mean_absolute_difference_in_changes_between_members_as_percent_of_their_mean_size": 26.3}}}, {"quantity": "energy per atom over the bulk metal, in eV", "methods_and_checks": ["Slab DFT in our DFT code, on the lowest flat and heaped clusters that a search with learned potentials and DFT found. Each semilocal method relaxed those, and any hybrid's or VASP's values are single points. A positive binding is a gain. One that breaks or much stretches a bond of the slab counts as reacted, and is used only where no other was found, or where most clusters react. A cluster is heaped if an atom sits on top of others, or stands over 1.2 Å above one and clearly further from the slab, so an upright one counts. Any other is called flat, and can be tilted, puckered or even three-dimensional. Either may be a saddle. This method missed our own marks against measurements. In r²SCAN+rVV10, dimers' binding on metals had a median error of 47% (0.09 eV; always guessing the measured median gives 34%), too strong in 6 of 14, with the right sign in 10 of 11 changes over 0.1 eV. Lone atoms' binding, nearly all on metals, had a median error of 26% (0.53 eV; always guessing the measured median gives 15%), too strong in 21 of 26, with the right sign in 48 of 62 changes over 0.1 eV. Whether the flat cluster of six is the lower gave the observed wetting in 50 of 59 pairs, and wrongly said 'wets' in 9 and 'does not wet' in 0, while guessing that metals alone are wetted gets 50. No nitride, silica or passivated face was among these. The search can miss a form's lowest cluster, and the slab, its mesh or a sheet's cell can be too small. A search of twice the effort from another seed, on 25 random pairs whose surface mostly stays intact, ended over 0.1 eV lower for 8 of 129 structures and as much higher for 1 (by at most 1.2 eV, or 11% of that one's binding against free atoms). It found 6 forms that the first hadn't, and missed 3. With a denser mesh (and a metal one layer thicker) or a wider sheet, the binding per atom of 12 clusters of four against free atoms moved by at most 0.09 eV (2%). Heaped less flat moved by at most 0.11 eV (10% of its mean size), but for one case whose new search missed the lowest heap, by 2.0 eV."], "members": [{"member": "2 atoms", "RPBE": -0.11, "r²SCAN+rVV10": -0.2}, {"member": "3 atoms", "RPBE": -0.28, "r²SCAN+rVV10": -0.36}, {"member": "4 atoms", "note": "Its own record lists doubts.", "RPBE": -0.29, "r²SCAN+rVV10": -0.35}, {"member": "5 atoms", "note": "Its own record lists doubts.", "RPBE": -0.35, "r²SCAN+rVV10": -0.41}, {"member": "6 atoms", "note": "Its own record lists doubts.", "RPBE": -0.4, "r²SCAN+rVV10": -0.46}], "agreement": {"margin": 0.04, "r²SCAN+rVV10 against RPBE": {"on_each_member's_sign": {"agree": 5, "disagree": 0}, "on_each_pair's_order": {"agree": 9, "disagree": 0, "too_close_to_tell": 1}, "mean_difference": -0.07, "mean_absolute_difference_as_percent_of_the_mean_size": 24.5, "mean_absolute_difference_in_changes_between_members_as_percent_of_their_mean_size": 12.3}}}, {"quantity": "heaped less flat, for the whole cluster (positive if flat is lower), in eV", "methods_and_checks": ["Slab DFT in our DFT code, on the lowest flat and heaped clusters that a search with learned potentials and DFT found. Each semilocal method relaxed those, and any hybrid's or VASP's values are single points. A positive binding is a gain. One that breaks or much stretches a bond of the slab counts as reacted, and is used only where no other was found, or where most clusters react. A cluster is heaped if an atom sits on top of others, or stands over 1.2 Å above one and clearly further from the slab, so an upright one counts. Any other is called flat, and can be tilted, puckered or even three-dimensional. Either may be a saddle. This method missed our own marks against measurements. In r²SCAN+rVV10, dimers' binding on metals had a median error of 47% (0.09 eV; always guessing the measured median gives 34%), too strong in 6 of 14, with the right sign in 10 of 11 changes over 0.1 eV. Lone atoms' binding, nearly all on metals, had a median error of 26% (0.53 eV; always guessing the measured median gives 15%), too strong in 21 of 26, with the right sign in 48 of 62 changes over 0.1 eV. Whether the flat cluster of six is the lower gave the observed wetting in 50 of 59 pairs, and wrongly said 'wets' in 9 and 'does not wet' in 0, while guessing that metals alone are wetted gets 50. No nitride, silica or passivated face was among these. The search can miss a form's lowest cluster, and the slab, its mesh or a sheet's cell can be too small. A search of twice the effort from another seed, on 25 random pairs whose surface mostly stays intact, ended over 0.1 eV lower for 8 of 129 structures and as much higher for 1 (by at most 1.2 eV, or 11% of that one's binding against free atoms). It found 6 forms that the first hadn't, and missed 3. With a denser mesh (and a metal one layer thicker) or a wider sheet, the binding per atom of 12 clusters of four against free atoms moved by at most 0.09 eV (2%). Heaped less flat moved by at most 0.11 eV (10% of its mean size), but for one case whose new search missed the lowest heap, by 2.0 eV."], "members": [{"member": "4 atoms", "note": "Its own record lists doubts.", "RPBE": 0.85, "r²SCAN+rVV10": 0.92}, {"member": "5 atoms", "note": "Its own record lists doubts.", "RPBE": 0.69, "r²SCAN+rVV10": 0.76}, {"member": "6 atoms", "note": "Its own record lists doubts.", "RPBE": 1.99, "r²SCAN+rVV10": 1.16}], "agreement": {"margin": 0.05, "r²SCAN+rVV10 against RPBE": {"on_each_member's_sign": {"agree": 3, "disagree": 0}, "on_each_pair's_order": {"agree": 3, "disagree": 0}, "mean_difference": -0.23, "mean_absolute_difference_as_percent_of_the_mean_size": 27.5, "mean_absolute_difference_in_changes_between_members_as_percent_of_their_mean_size": 69.2}}}]}